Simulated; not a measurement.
{"reaction": "RuHCl3 + BH3 → RuH2Cl2 + BH2Cl", "what": "Exchange of ligands in the gas: Cl on Ru changes places with H on the B of BH3.", "about": "One reaction of two uncharged molecules in the gas. The first is a precursor for atomic layer or chemical vapour deposition, a fragment of one or the product of its earlier exchanges, and the other a co-reactant, etchant, by-product or radical that it may meet. Such reactions run where doses overlap, and are only analogues of those on a surface. The reaction was listed by rule, so the same pair may react faster in another way, and its molecules may never have been made. Each is taken as a monomer, though some, such as BH3 and many of Al's, dimerise. Formulas show which atoms are joined, and no multiple bonds.", "method": {"program": "PySCF 2.15.1, in Gaussian basis sets with density fitting. Elements beyond Kr have scalar-relativistic core potentials, and lighter ones no relativity.", "search": "The learned potential OrbMol-v2 searched each molecule's shapes, conformers and spins. It sought the path from random guesses with the bonds half made, and by drawing the free molecules together, and followed each saddle down on both sides. Isomers of one complex are taken to interconvert freely.", "structures": "The lowest few forms of each molecule and the lowest path's saddles were relaxed in ωB97X-D3(BJ), in def2-TZVP with def2-SVP on C and H. So were that path's intermediates, and the reactants' complex and the deepest one where the potential binds them by over 34 kJ/mol, in one whole spin. That functional also gave the harmonic vibrations (by finite differences), the dipoles, the Mayer bond orders and the Hirshfeld charges, whose free atoms are spherical, spin-restricted Hartree–Fock ones. A structure that is marked as repeated is ωB97X-V's instead, as are its vibrations.", "energies": "Single points on those structures in def2-TZVPD, with no counterpoise correction. ωB97M-V is the main method, and each molecule has the spin that is lowest in it. Open shells are unrestricted, and so is a singlet saddle, pair's complex or molecule with a partly filled d shell, where ωB97X-D3(BJ) finds that lower. Those states were tested for stability only in that functional, from which the others start. The d⁰ molecules of Cr, Ru and Os were tested too, unless a doubt says otherwise, but are taken as open shells only where all four functionals prefer that by 8 kJ/mol or more, since exact exchange favours it. Other singlet molecules are restricted and untested. r²SCAN has no exact exchange, and usually puts barriers too low. Spin–orbit coupling is left out, but for the levels of free O, OH and halogen atoms, which are from separate first-order PBE0 runs in our DFT code.", "CCSD(T)": "On restricted Hartree–Fock orbitals with a frozen core, in def2-TZVPP, plus MP2's change on going to def2-QZVPP. It isn't extrapolated to a complete basis. Transition metals' outer s and p shells, and the d shells of Ga to Br and In to I, are correlated in these valence bases with no counterpoise correction, which overbinds their saddles and complexes (by up to 26 kJ/mol, or 39%, in a few tests in MP2).", "thermal_terms": "Ideal gases at 1 bar, of rigid rotors with unscaled harmonic vibrations, each in one conformer. The entropy of modes under about 100 cm⁻¹ is damped by Grimme's formula. All the methods share these terms.", "rates": "Transition-state theory from the free reactants over each saddle, with Eckart's tunnelling. That is in series with their meeting, as hard spheres 5 Å across, and with the products' parting, by detailed balance with such a meeting (or for a single product, with its falling apart at kT/h). They're forward rates, in the limit of high pressure, with any complex in a steady state. An error of 10 kJ/mol changes one eightfold at 300 °C. The shared entropies' error can be tenfold too, and isn't in the spread."}, "known_errors": ["Against measurements on small molecules, ωB97M-V missed three of our five marks. Its reaction enthalpies are off by 7 kJ/mol on average (8%) in 27 cases with no transition metal, which passed, and by 20 (24%) in 14 with one, which missed. Its 16 rates of abstraction are off threefold on average, which passed. Its 12 other rates are off twentyfold, and their changes between like cases by 106%, which missed. The worst are its only two of transition metals: Ti(NMe2)4 with NH3 is ten million times too slow, for no known reason, and Fe(CO)4 with H2, which changes spin, 20,000 times too fast. Its 20 activation energies are off by 7 kJ/mol (42%), which missed. In that order CCSD(T), which lacks that Ti case, is off by 6%, 16%, elevenfold, eightfold and 21%. Four more cases have no calculated rate. Nearly all the rates are of silanes and germanes, and none is of Mo, W, Ru, Rh or Ir, nor of an exchange between centres, a silylation, an addition to an oxo or a transfer of O.", "In 47 random cases with a rate, most of them small, a separate search from other random starts gave one over ten times higher in 1 (2%), by 300,000 times, and over ten times lower in 2.", "DFT refines only the potential's lowest saddle for a stage, unless that fails. "], "molecules": {"RuHCl3": {"spin": "singlet", "other_spins_over_it_kJ_mol": {"triplet": {"ωB97M-V": 3.0, "PW6B95-D3(BJ)": 1.9, "PBE0-D3(BJ)": -4.0, "r²SCAN-D4": -6.3}}, "reacting_bonds": ["Ru–Cl 2.16 Å, order 1.07"], "charges_e": ["Ru +0.44"], "dipole_D": 0.09, "symmetry_number": 3}, "BH3": {"spin": "singlet", "reacting_bonds": ["B–H 1.20 Å, order 0.98"], "charges_e": ["B +0.18"], "dipole_D": 0.0, "symmetry_number": 6}, "RuH2Cl2": {"spin": "triplet", "other_spins_over_it_kJ_mol": {"singlet, as one determinant that mixes spins (⟨S²⟩ is 1.00 in ωB97M-V), so the pure spin's gap can be twice this": {"ωB97M-V": 35.6, "PW6B95-D3(BJ)": 31.1, "PBE0-D3(BJ)": 32.4, "r²SCAN-D4": 34.7}}, "reacting_bonds": ["Ru–H 1.54 Å, order 0.95"], "charges_e": ["Ru +0.44"], "dipole_D": 0.47, "symmetry_number": 2}, "BH2Cl": {"spin": "singlet", "reacting_bonds": ["B–Cl 1.74 Å, order 1.32"], "charges_e": ["B +0.17"], "dipole_D": 0.64, "symmetry_number": 2}}, "reaction_enthalpy_at_298_K_kJ_mol": {"ωB97M-V": -99.0, "PW6B95-D3(BJ)": -91.2, "PBE0-D3(BJ)": -101.0, "r²SCAN-D4": -95.3, "CCSD(T)": -95.4, "range": "9.8 kJ/mol, 10% of their mean size", "signs": "agree"}, "of_which_zero_point_kJ_mol": 0.3, "reaction_entropy_at_298_K_J_mol_K": 27.4, "ωB97M-V_reaction_free_energy_at_1_bar_kJ_mol": {"100 °C": -109.4, "200 °C": -112.4, "300 °C": -115.4, "400 °C": -118.5}, "paths": [{"whole_spin": "singlet", "tries": 64, "path": "The lowest found. A lower one may exist.", "stages": [{"repeated": "So it was repeated in ωB97X-V, which gave any structure and vibrations here.", "no_saddle_in_DFT": "On the potential the free reactants can fall together into the products' complex with no barrier. ωB97X-V single points at 22 places on that approach, from +0 to -114 kJ/mol over those molecules in their lowest spins (with the zero of the first run), rise by 9 kJ/mol, so there may be a barrier of up to about that, but a search from their top found no saddle of this reaction."}], "lowest_complexes_found": [{"what": "the products' complex", "enthalpy_over_the_free_reactants_at_298_K_kJ_mol": {"ωB97M-V": -144.1, "PW6B95-D3(BJ)": -135.9, "PBE0-D3(BJ)": -148.5, "r²SCAN-D4": -140.5, "range": "12.6 kJ/mol, 9% of their mean size", "signs": "agree"}, "entropy_at_298_K_J_mol_K": -138.3, "parting": ["Ru–Cl 2.52 Å, order 0.37", "B–H 2.32 Å, order 0.06"], "forming": ["Ru–H 1.58 Å, order 0.52", "B–Cl 1.81 Å, order 1.05"], "other_bonds_between_the_two": ["Ru–B 2.00 Å, order 0.87", "Ru–H 1.75 Å, order 0.34", "H–H 1.01 Å, order 0.39"], "charge_on_the_first_reactants_atoms_e": -0.08}, {"what": "the reactants' complex", "enthalpy_over_the_free_reactants_at_298_K_kJ_mol": {"ωB97M-V": -55.3, "PW6B95-D3(BJ)": -64.6, "PBE0-D3(BJ)": -71.3, "r²SCAN-D4": -78.4, "range": "23.1 kJ/mol, 34% of their mean size", "signs": "agree"}, "entropy_at_298_K_J_mol_K": -144.5, "parting": ["Ru–Cl 2.19 Å, order 1.12", "B–H 1.31 Å, order 0.55"], "forming": ["Ru–H 1.75 Å, order 0.36", "B–Cl 3.25 Å, order 0.00"], "other_bonds_between_the_two": ["Ru–B 2.18 Å, order 0.55", "H–B 1.48 Å, order 0.32"], "charge_on_the_first_reactants_atoms_e": 0.11}]}, {"whole_spin": "triplet", "tries": 192, "path": "The lowest found. A lower one may exist.", "stages": [{"repeated": "So it was repeated in ωB97X-V, which gave any structure and vibrations here.", "no_saddle_in_DFT": "On the potential the free reactants can fall together into an intermediate with both the old and the new bonds with no barrier. ωB97X-V single points at 22 places on that approach, from -12 to -117 kJ/mol over those molecules in their lowest spins (with the zero of the first run), rise by 4 kJ/mol, so there may be a barrier of up to about that, but a search from their top found no saddle of this reaction."}, {"saddle_between": "an intermediate with both the old and the new bonds and the products' complex, by descents in DFT", "imaginary_mode_cm-1": "236i", "enthalpy_over_the_free_reactants_at_298_K_kJ_mol": {"ωB97M-V": -91.1, "PW6B95-D3(BJ)": -98.9, "PBE0-D3(BJ)": -112.0, "r²SCAN-D4": -112.5, "CCSD(T)": -89.4, "range": "23.1 kJ/mol, 23% of their mean size", "signs": "agree"}, "of_which_zero_point_kJ_mol": 10.5, "entropy_at_298_K_J_mol_K": -139.2, "parting": ["Ru–Cl 2.44 Å, order 0.51", "B–H 1.31 Å, order 0.63"], "forming": ["Ru–H 1.80 Å, order 0.31", "B–Cl 1.92 Å, order 0.82"], "other_bonds_between_the_two": ["Ru–B 2.25 Å, order 0.39"], "charge_on_the_first_reactants_atoms_e": 0.12, "spin_on_them": 1.88, "structure_Å": "Ru 0.00 0.00 0.00; Cl 0.61 2.02 -1.23; Cl 0.24 -1.00 1.91; Cl 0.99 -1.51 -1.32; H -1.35 -0.72 -0.01; B -1.07 1.95 -0.31; H -1.54 3.01 -0.03; H -0.77 1.40 0.83; H -1.76 1.18 -0.96"}]}], "rates": {"whole_spin": "singlet", "no_saddle": "The methods enter only by the reaction's free energy, so their agreement says nothing of the rate's error.", "°C": [100, 200, 300, 400], "log10_rate_constant_cm3_per_molecule_and_s": {"hard spheres": [-9.2, -9.2, -9.1, -9.1]}, "ωB97M-V_log10_chance_per_collision": [0.0, 0.0, 0.0, 0.0], "ωB97M-V_limited_at_300_°C_by": "the reactants' meeting, so this is only a ceiling, and the need to line up can make the real rate far lower"}, "doubts": ["Some of these results are doubtful; see the notes after them."], "notes_on_the_results": {"doubts": ["RuHCl3 is lower as a triplet in PBE0-D3(BJ) (4 kJ/mol) and r²SCAN-D4 (6 kJ/mol), but every method's values are for the singlet.", "A stage of the singlet path has no saddle in DFT, and its rate takes that stage to be no bottleneck.", "A stage of the triplet path has no saddle in DFT, and its rate takes that stage to be no bottleneck.", "The rate is the singlet path's, which the products in their lowest spins can reach only by a change of spin. That crossing wasn't calculated, and can make it far slower, unless they can first form in that spin at little cost."]}, "run_times": ["search over shapes, conformers and spins, with the learned potential OrbMol-v2, 4 runs (4 to 5 atoms): 12 to 26 s each on 4 vCPUs (AMD EPYC).", "ωB97X-D3(BJ) relaxations and vibrations, and single points in four functionals, in PySCF, 2 runs (5 atoms): 1,188 to 2,444 s each on 16 vCPUs (AMD EPYC).", "ωB97X-D3(BJ) relaxations and vibrations, and single points in four functionals, in PySCF, 2 runs (4 atoms): 14 to 18 s each on 4 vCPUs (AMD EPYC).", "search for a reaction's path, with the learned potential OrbMol-v2, 3 runs (9 atoms): 135 to 285 s each on 16 vCPUs (AMD EPYC, Intel Xeon).", "ωB97X-D3(BJ) single points along a path, and a saddle search from its top, in PySCF, 2 runs (9 atoms): 3,101 to 8,071 s each on 8 vCPUs (AMD EPYC, Intel Xeon).", "ωB97X-V single points along a path, and a saddle search from its top, in PySCF, 2 runs (9 atoms): 2,407 to 6,921 s each on 32 vCPUs (AMD EPYC).", "ωB97X-D3(BJ) relaxation of a complex, its vibrations, and single points in four functionals, in PySCF, 2 runs (9 atoms): 527 to 1,191 s each on 8 vCPUs (AMD EPYC, Intel Xeon).", "ωB97X-D3(BJ) saddle search and vibrations, and single points in four functionals, in PySCF (9 atoms): 2,276 s on 8 vCPUs (AMD EPYC).", "CCSD(T) in a triple-zeta basis, and MP2 in that and a quadruple-zeta one, in PySCF (9 atoms): 7,431 s on 16 vCPUs (AMD EPYC).", "CCSD(T) in a triple-zeta basis, and MP2 in that and a quadruple-zeta one, in PySCF, 2 runs (5 atoms): 322 to 547 s each on 8 vCPUs (AMD EPYC).", "CCSD(T) in a triple-zeta basis, and MP2 in that and a quadruple-zeta one, in PySCF, 2 runs (4 atoms): 5 to 42 s each on 4 vCPUs (AMD EPYC)."]}